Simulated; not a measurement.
{"series": "Local modes of O on a site of Se paired with another defect, in bulk 2H-WSe₂", "what_changes": "the partner, with the pair's charge", "about": "These values are gathered from the members' own records, and the series may have further members that aren't given here. A pair of members is compared in the methods that have both. The methods disagree on it if two put it in opposite orders, each by more than any stated margin, and it's otherwise too close to tell if one is within that margin. Signs are counted likewise. A percentage is null where the mean size is within the margin. Agreement between methods doesn't show that they're right.", "quantities": [{"quantity": "the harmonic wavenumber of the highest local vibrational mode of the defect's light atoms and their neighbours, in cm⁻¹", "methods_and_checks": ["Plane-wave PAW DFT in VASP, by finite displacements, in cells of 64 to 224 sites. Each method relaxes the defect itself, on one fixed lattice. A mode counts as local only outside the host's phonon bands, so a defect with none may still vibrate faster than one whose mode lies in a gap between them. Another method's value is for the mode that is highest in r²SCAN, though it may not be that method's own highest. It's r²SCAN's value times their ratio, which may be from a smaller cell or fewer k-points. A small v is a vacancy. For modes of heavier atoms, r²SCAN passed a check against 45 measured lines in semiconductors, with none in an oxide. It found no mode for one. Its harmonic values of the rest were 2.0% off on average and 9% at worst, and its changes between defects in one host were 8% off, with the right sign in 269 of the 270 that were over 3%. HSE06 was about 2% off, and PBEsol and RPBE 3 to 4% too low."], "members": [{"member": "O_Se–v_Se(-1)", "note": "In r²SCAN it lies 81% above the host's phonon bands. The light atom with the largest share is O (93%), which is nearest to W at 2.04 Å and W at 2.05 Å.", "r²SCAN": 565.0, "HSE06": 573.0, "PBEsol": 554.0, "RPBE": 545.0}, {"member": "O_Se–v_Se(0)", "note": "In r²SCAN it lies 82% above the host's phonon bands. The light atom with the largest share is O (93%), which is nearest to W at 2.05 Å and W at 2.05 Å.", "r²SCAN": 570.0, "HSE06": 581.0, "PBEsol": 556.0, "RPBE": 549.0}, {"member": "O_Se–v_W(-1)", "note": "In r²SCAN it lies 94% above the host's phonon bands. The light atom with the largest share is O (93%), which is nearest to W at 1.95 Å and W at 1.96 Å. Its spin is undecided.", "r²SCAN": 607.0, "HSE06": 618.0, "PBEsol": 594.0, "RPBE": 581.0}, {"member": "O_Se–v_W(-2)", "note": "In r²SCAN it lies 94% above the host's phonon bands. The light atom with the largest share is O (93%), which is nearest to W at 1.94 Å and W at 1.96 Å. Its spin is undecided.", "r²SCAN": 606.0, "HSE06": 620.0, "PBEsol": 595.0, "RPBE": 582.0}, {"member": "O_Se–v_W(-3)", "note": "In r²SCAN it lies 93% above the host's phonon bands. The light atom with the largest share is O (93%), which is nearest to W at 1.95 Å and W at 1.95 Å.", "r²SCAN": 605.0, "HSE06": 619.0, "PBEsol": 595.0, "RPBE": 580.0}, {"member": "O_Se–v_W(0)", "note": "In r²SCAN it lies 93% above the host's phonon bands. The light atom with the largest share is O (93%), which is nearest to W at 1.95 Å and W at 1.95 Å. Its spin is undecided.", "r²SCAN": 604.0, "HSE06": 616.0, "PBEsol": 590.0, "RPBE": 578.0}, {"member": "O_Se–O_Se(0)", "note": "In r²SCAN it lies 115% above the host's phonon bands. The light atom with the largest share is O (50%), which is nearest to W at 2.07 Å and W at 2.07 Å.", "r²SCAN": 672.0, "HSE06": 687.0, "PBEsol": 658.0, "RPBE": 636.0}, {"member": "O_Se–P_Se(-1)", "note": "In r²SCAN it lies 76% above the host's phonon bands. The light atom with the largest share is O (89%), which is nearest to W at 2.07 Å and W at 2.07 Å.", "r²SCAN": 552.0, "HSE06": 559.0, "PBEsol": 534.0, "RPBE": 528.0}, {"member": "O_Se–P_Se(0)", "note": "In r²SCAN it lies 67% above the host's phonon bands. The light atom with the largest share is O (94%), which is nearest to W at 2.06 Å and W at 2.06 Å.", "r²SCAN": 524.0, "HSE06": 533.0, "PBEsol": 513.0, "RPBE": 502.0}, {"member": "Cl_Se–O_Se(+1)", "note": "In r²SCAN it lies 66% above the host's phonon bands. The light atom with the largest share is O (90%), which is nearest to W at 2.06 Å and W at 2.06 Å.", "r²SCAN": 521.0, "HSE06": 533.0, "PBEsol": 511.0, "RPBE": 498.0}, {"member": "Cl_Se–O_Se(0)", "note": "In r²SCAN it lies 63% above the host's phonon bands. The light atom with the largest share is O (95%), which is nearest to W at 2.03 Å and W at 2.06 Å.", "r²SCAN": 511.0, "HSE06": 517.0, "RPBE": 489.0}, {"member": "Nb_W–O_Se(-1)", "note": "In r²SCAN it lies 67% above the host's phonon bands. The light atom with the largest share is O (93%), which is nearest to W at 2.06 Å and W at 2.06 Å.", "r²SCAN": 524.0, "HSE06": 534.0, "PBEsol": 512.0, "RPBE": 500.0}, {"member": "O_Se–Ta_W(-1)", "note": "In r²SCAN it lies 67% above the host's phonon bands. The light atom with the largest share is O (94%), which is nearest to W at 2.07 Å and W at 2.07 Å.", "r²SCAN": 521.0, "HSE06": 531.0, "PBEsol": 509.0, "RPBE": 497.0}], "agreement": {"margin": 10.0, "all methods": {"on_each_member's_sign": {"agree": 13, "disagree": 0}, "on_each_pair's_order": {"agree": 63, "disagree": 0, "too_close_to_tell": 15}}, "HSE06 against r²SCAN": {"on_each_member's_sign": {"agree": 13, "disagree": 0}, "on_each_pair's_order": {"agree": 63, "disagree": 0, "too_close_to_tell": 15}, "mean_difference": 10.7, "mean_absolute_difference_as_percent_of_the_mean_size": 1.9, "mean_absolute_difference_in_changes_between_members_as_percent_of_their_mean_size": 5.9}, "RPBE against r²SCAN": {"on_each_member's_sign": {"agree": 13, "disagree": 0}, "on_each_pair's_order": {"agree": 63, "disagree": 0, "too_close_to_tell": 15}, "mean_difference": -24.4, "mean_absolute_difference_as_percent_of_the_mean_size": 4.3, "mean_absolute_difference_in_changes_between_members_as_percent_of_their_mean_size": 6.9}, "PBEsol against r²SCAN": {"on_each_member's_sign": {"agree": 12, "disagree": 0}, "on_each_pair's_order": {"agree": 53, "disagree": 0, "too_close_to_tell": 13}, "mean_difference": -12.5, "mean_absolute_difference_as_percent_of_the_mean_size": 2.2, "mean_absolute_difference_in_changes_between_members_as_percent_of_their_mean_size": 4.6}}}]}